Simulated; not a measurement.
{"series": "added HF (9 for each (1×1) cell), on bare (111) faces of the class: oxide", "what_changes": "the material, and with it the slab's cell and thickness", "about": "These values are gathered from the members' own records, and the series may have further members that aren't given here. A pair of members is compared in the methods that have both. The methods disagree on it if two put it in opposite orders, each by more than any stated margin, and it's otherwise too close to tell if one is within that margin. Signs are counted likewise. A percentage is null where the mean size is within the margin. Agreement between methods doesn't show that they're right.", "quantities": [{"quantity": "the mean energy of HF(g) → HF(surface, split or whole), in eV", "methods_and_checks": ["r²SCAN+rVV10, on the lowest structures that a search on learned potentials and DFT's relaxations found. A mean or a change counts from the starting surface. RPBE, rev-vdW-DF2 and HSE06 are single points on the r²SCAN+rVV10 structures and lattice, and of those only rev-vdW-DF2 has dispersion. The cell keeps the untreated lattice, so a modified layer can be strained. Energies have no zero-point, thermal or spin–orbit terms, and none is a barrier. These values haven't been checked against measurements."], "members": [{"member": "bare bixbyite In₂O₃(111), at 5.1 per nm²", "note": "Back bonds broken in the cell: 6. Added atoms that lie beneath a neighbour, other than H on N, O or a halogen: 1. Still whole: 0 of the 9 HF. New bonds among the surface's own atoms: 2 In–O.", "r²SCAN+rVV10": -1.61, "RPBE": -0.88, "rev-vdW-DF2": -1.29, "HSE06": -1.3}, {"member": "bare bixbyite Y₂O₃(111), at 4.6 per nm²", "note": "Back bonds broken in the cell: 1. Added atoms that lie beneath a neighbour, other than H on N, O or a halogen: 1. Still whole: 0 of the 9 HF. New bonds among the surface's own atoms: 2 Y–O.", "r²SCAN+rVV10": -2.58, "RPBE": -1.86, "rev-vdW-DF2": -2.31, "HSE06": -2.26}], "agreement": {"margin": 0.03, "all methods": {"on_each_member's_sign": {"agree": 2, "disagree": 0}, "on_each_pair's_order": {"agree": 1, "disagree": 0}}, "RPBE against r²SCAN+rVV10": {"on_each_member's_sign": {"agree": 2, "disagree": 0}, "on_each_pair's_order": {"agree": 1, "disagree": 0}, "mean_difference": 0.725, "mean_absolute_difference_as_percent_of_the_mean_size": 34.6, "mean_absolute_difference_in_changes_between_members_as_percent_of_their_mean_size": 1.0}, "rev-vdW-DF2 against r²SCAN+rVV10": {"on_each_member's_sign": {"agree": 2, "disagree": 0}, "on_each_pair's_order": {"agree": 1, "disagree": 0}, "mean_difference": 0.295, "mean_absolute_difference_as_percent_of_the_mean_size": 14.1, "mean_absolute_difference_in_changes_between_members_as_percent_of_their_mean_size": 5.2}, "HSE06 against r²SCAN+rVV10": {"on_each_member's_sign": {"agree": 2, "disagree": 0}, "on_each_pair's_order": {"agree": 1, "disagree": 0}, "mean_difference": 0.315, "mean_absolute_difference_as_percent_of_the_mean_size": 15.0, "mean_absolute_difference_in_changes_between_members_as_percent_of_their_mean_size": 1.0}}}, {"quantity": "the rise of the vacuum level over the slab's inside, in eV", "methods_and_checks": ["r²SCAN+rVV10, on the lowest structures that a search on learned potentials and DFT's relaxations found. A mean or a change counts from the starting surface. RPBE, rev-vdW-DF2 and HSE06 are single points on the r²SCAN+rVV10 structures and lattice, and of those only rev-vdW-DF2 has dispersion. The cell keeps the untreated lattice, so a modified layer can be strained. Energies have no zero-point, thermal or spin–orbit terms, and none is a barrier. These values haven't been checked against measurements. A rebuilt layer's shift of levels depends on the structure that its search ended in, which all the methods share. In 76 such layers a second search moved it by a mean 22% (0.24 eV) in r²SCAN+rVV10, and by up to 2 eV, with a change of sign. It moved 78 plain overlayers' shifts by a mean 4%, and seven of those by 0.05 to 0.5 eV."], "members": [{"member": "bare bixbyite In₂O₃(111), at 5.1 per nm²", "r²SCAN+rVV10": 0.09, "RPBE": 0.14, "rev-vdW-DF2": 0.07, "HSE06": 0.16}, {"member": "bare bixbyite Y₂O₃(111), at 4.6 per nm²", "r²SCAN+rVV10": -1.37, "RPBE": -1.25, "rev-vdW-DF2": -1.35, "HSE06": -1.4}], "agreement": {"margin": 0.03, "all methods": {"on_each_member's_sign": {"agree": 2, "disagree": 0}, "on_each_pair's_order": {"agree": 1, "disagree": 0}}, "RPBE against r²SCAN+rVV10": {"on_each_member's_sign": {"agree": 2, "disagree": 0}, "on_each_pair's_order": {"agree": 1, "disagree": 0}, "mean_difference": 0.085, "mean_absolute_difference_as_percent_of_the_mean_size": 11.6, "mean_absolute_difference_in_changes_between_members_as_percent_of_their_mean_size": 4.8}, "rev-vdW-DF2 against r²SCAN+rVV10": {"on_each_member's_sign": {"agree": 2, "disagree": 0}, "on_each_pair's_order": {"agree": 1, "disagree": 0}, "mean_difference": 0.0, "mean_absolute_difference_as_percent_of_the_mean_size": 2.7, "mean_absolute_difference_in_changes_between_members_as_percent_of_their_mean_size": 2.7}, "HSE06 against r²SCAN+rVV10": {"on_each_member's_sign": {"agree": 2, "disagree": 0}, "on_each_pair's_order": {"agree": 1, "disagree": 0}, "mean_difference": 0.02, "mean_absolute_difference_as_percent_of_the_mean_size": 6.8, "mean_absolute_difference_in_changes_between_members_as_percent_of_their_mean_size": 6.8}}}]}